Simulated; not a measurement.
{"title": "F dissolved in ordered Ti₂CN, between its sites and at its vacancies", "series": ["F in conducting nitrides, at vacancies", "F in conducting nitrides, between the sites", "Light impurities in ordered Ti₂CN, at C vacancies", "Light impurities in ordered Ti₂CN, at N vacancies", "Light impurities in ordered Ti₂CN, at Ti vacancies", "Light impurities in ordered Ti₂CN, between the sites"], "method": "Plane-wave PAW DFT in VASP 6.6.1, in a neutral periodic cell of the ideal crystal, of fixed size, with no spin–orbit coupling. The supercells have no spin, though PBEsol tested the guest's main structures for a moment. The learned potentials PET-OMat-S 1.0 and PET-MAD-S 1.6 proposed structures and shaped the optimiser's steps, and give none of the values. r²SCAN relaxed them with quicker settings: a coarse 2×2×2 k-mesh, a smearing of 0.2 eV, a cutoff of 400 eV, and softer PAW datasets, some with fewer semicore shells. Those also gave the guest's force constants, by central differences with the host held still. Its final energies are single points at 500 eV, with the recommended or harder datasets, on a 5×5×5 mesh in the coarse mesh's density (Harris's energy), extrapolated from a smearing of 0.1 eV to none. For those each structure was given any symmetry that it had within 0.1 Å, and stretched to those datasets' lattice, which was relaxed at 800 eV. r²SCAN+rVV10, PBEsol and RPBE gave single points at those structures on the coarse mesh, stretched to each one's own lattice (for r²SCAN+rVV10 only to first order, by the pressure), and take r²SCAN's correction for the mesh and its force constants. Each relaxed its own gases and elements.", "search": "Each potential relaxed the guest from starts all over the crystal and within 2.8 Å of each vacancy, and shook the lowest forms. Forms with a neighbour of another element in the vacancy, and the guest at that neighbour's site, were also sought. r²SCAN screened the unlike low ones by single points, and relaxed the likeliest. A lower form can be missed, and the guest meets no other defect or guest. Twenty random cases were searched again, harder and from another seed but with the same potentials. They gave no lower interstitial, and one trap that was 0.04 eV lower. ", "definitions": "A solution energy is that of putting one guest atom in the crystal, in the lowest form found, and is positive where that costs energy. It's static unless it has the zero-point energies, of the guest and the gas alone. At a vacancy the guest may take the empty site or lie beside it, and the removed atom joins its own pure element (diamond; N₂ gas; hexagonal close-packed Ti), so those energies are lower in a crystal that is poor in that element, and the sites are not for one equilibrium. A binding energy is that gained when an interstitial guest meets a vacancy that is already there. A solubility is the guests per host atom in equilibrium with 1 bar of each named gas, for an ideal gas and guests that don't meet. Above about −2 it only says how far the guest's activity must fall for the solution to be dilute, and any compound that the guest forms with the host would cap it. Values at a temperature count the guest's own harmonic vibrations and its equivalent places, but not the host's vibrations, expansion, melting or changes of phase, which can be worth a decade or two. A relaxation volume is the defect's swelling of the crystal at a fixed shape: the rise in the cell's pressure times its volume, over the bulk modulus for an even scaling of the perfect crystal. A free crystal's can differ much where the crystal is anisotropic or its atoms shift under pressure, and a small one even in sign. The strain energy is roughly what the even swelling would release, and hasn't been taken off.", "known_errors": "We found no sound measurement for this sort of guest and host, so these values are unchecked. In tests, a still finer mesh moved solution and binding energies by up to 0.07 eV (6%) in eight cases, harder datasets at 600 eV by up to 0.04 eV (1%) in six, and a self-consistent density moved five solution energies by up to 0.03 eV (1%). Seventeen metals' vacancies were within 3% of a second program's. The fine mesh's own correction can be 0.6 eV (20 to 60%), so the other methods, which borrow it, aren't wholly independent. The cell's size wasn't tested. Relaxation volumes come from the coarse mesh, and were up to 12% off for five interstitials, and probably about 20% for copper's vacancy, though one doubtful test gave 50%.", "doubts": ["Some of these results are doubtful; see the notes after them."], "host": {"name": "ordered Ti₂CN", "structure": "rock salt with C and N in the γ-LiFeO₂ order, as a model of the random alloy", "space_group": "I4_1/amd (141)", "r²SCAN lattice constants, Å": [4.277, 4.277, 8.592], "r²SCAN bulk modulus, under a uniform stretch with no relaxation, GPa": 282, "supercell": "128 sites, about 12 Å or more from their images", "formation energy, eV per atom": {"r²SCAN": -1.53, "r²SCAN+rVV10": -1.58, "PBEsol": -1.46, "RPBE": -1.23}, "r²SCAN mean Bader charges, e": {"Ti": 1.8, "C": -1.86, "N": -1.74}}, "forms": {"as an interstitial": {"solution energy, eV": {"from F₂ gas": {"static": {"r²SCAN": 1.08, "r²SCAN+rVV10": 1.07, "PBEsol": 0.87, "RPBE": 1.11}, "with zero-point energies": {"r²SCAN": 1.1, "r²SCAN+rVV10": 1.1, "PBEsol": 0.9, "RPBE": 1.14}}, "from HF, leaving H₂": {"static": {"r²SCAN": 3.9, "r²SCAN+rVV10": 3.89, "PBEsol": 3.67, "RPBE": 3.81}, "with zero-point energies": {"r²SCAN": 3.84, "r²SCAN+rVV10": 3.84, "PBEsol": 3.62, "RPBE": 3.76}}}, "agreement": "r²SCAN, r²SCAN+rVV10, PBEsol and RPBE put the static solution energy from F₂ gas from 0.87 to 1.11 eV, a spread of 22% of r²SCAN's value.", "log₁₀ of the solubility in this form": {"under F₂": {"100 °C": {"r²SCAN": -18.8, "r²SCAN+rVV10": -18.8, "PBEsol": -16.1, "RPBE": -19.3}, "400 °C": {"r²SCAN": -12.2, "r²SCAN+rVV10": -12.2, "PBEsol": -10.7, "RPBE": -12.5}, "800 °C": {"r²SCAN": -9.0, "r²SCAN+rVV10": -9.0, "PBEsol": -8.1, "RPBE": -9.2}}, "under HF and H₂": {"100 °C": {"r²SCAN": -56.2, "r²SCAN+rVV10": -56.1, "PBEsol": -53.2, "RPBE": -55.1}, "400 °C": {"r²SCAN": -33.1, "r²SCAN+rVV10": -33.0, "PBEsol": -31.4, "RPBE": -32.4}, "800 °C": {"r²SCAN": -22.3, "r²SCAN+rVV10": -22.2, "PBEsol": -21.2, "RPBE": -21.8}}}, "r²SCAN's lowest form": {"form": "The guest is on a site of N, 0.36 Å from its centre. An atom of N (4.5 Å from the guest) stands on a site of C. An atom of C (2.4 Å from the guest) lies off the sites, or shares one.", "guest's nearest atoms' distances, Å": {"Ti": [2.12, 2.14, 2.15, 2.49, 2.49, 2.69], "C": [2.4, 2.73], "N": [2.75]}, "guest's Bader charge, e": -0.86, "guest's Bader volume, Å³": 9.5, "quanta of the guest's vibrations, meV": [35, 37, 47], "relaxation volume, Å³": 10.9, "strain energy of the fixed cell, eV": 0.08, "atoms around the guest (x y z from it, Å)": "Ti -2.10 -0.19 0.19; Ti 0.22 2.12 0.14; Ti 0.22 -0.19 -2.13; C 1.71 -1.19 1.18; Ti 0.21 -2.47 0.24; Ti 0.20 -0.31 2.46; Ti 2.69 -0.03 -0.03; C -1.91 1.94 0.17; N -1.91 -0.19 -1.97; C 0.23 1.95 -1.98; N 0.24 1.88 2.30; C -1.90 -0.21 2.31; C -1.90 -2.32 0.19; C 0.24 -2.32 -1.93; C 2.37 1.97 0.15; N 2.38 -0.17 -2.02; C 2.36 -0.31 2.21; C 2.36 -2.21 0.29; Ti -1.91 1.94 -1.94; N 0.13 -2.45 2.46"}}, "at the C vacancy": {"lone vacancy's formation energy, eV": {"r²SCAN": 1.26, "r²SCAN+rVV10": 1.33, "PBEsol": 0.86, "RPBE": 0.8}, "solution energy, with the making of the vacancy, eV": {"from F₂ gas": {"static": {"r²SCAN": -2.76, "r²SCAN+rVV10": -2.79, "PBEsol": -2.7, "RPBE": -2.44}, "with zero-point energies": {"r²SCAN": -2.74, "r²SCAN+rVV10": -2.77, "PBEsol": -2.68, "RPBE": -2.43}}, "from HF, leaving H₂": {"static": {"r²SCAN": 0.06, "r²SCAN+rVV10": 0.03, "PBEsol": 0.1, "RPBE": 0.25}, "with zero-point energies": {"r²SCAN": 0.0, "r²SCAN+rVV10": -0.03, "PBEsol": 0.04, "RPBE": 0.19}}}, "binding energy, eV": {"static": {"r²SCAN": 5.09, "r²SCAN+rVV10": 5.19, "PBEsol": 4.43, "RPBE": 4.35}, "with zero-point energies": {"r²SCAN": 5.1, "r²SCAN+rVV10": 5.2, "PBEsol": 4.44, "RPBE": 4.36}}, "agreement": "r²SCAN, r²SCAN+rVV10, PBEsol and RPBE put the static binding energy from 4.35 to 5.19 eV, a spread of 17% of r²SCAN's value.", "log₁₀ of the vacancies per host atom that would trap half of the guests": {"100 °C": {"r²SCAN": -68.7, "r²SCAN+rVV10": -70.0, "PBEsol": -59.8, "RPBE": -58.8}, "400 °C": {"r²SCAN": -38.1, "r²SCAN+rVV10": -38.8, "PBEsol": -33.1, "RPBE": -32.5}, "800 °C": {"r²SCAN": -23.9, "r²SCAN+rVV10": -24.3, "PBEsol": -20.7, "RPBE": -20.4}}, "the lone vacancy, in r²SCAN": "Its lowest form found isn't the plain one. Site with no atom of its own within 0.7 Å: N (3.0 Å from the emptied site). An atom of N (0.0 Å from the emptied site) stands on a site of C.", "in r²SCAN": {"form": "The guest is on a site of N, 0.03 Å from its centre. An atom of N (3.0 Å from the guest) stands on a site of C.", "guest's nearest atoms' distances, Å": {"Ti": [2.29, 2.31, 2.32, 2.32, 2.32, 2.34]}, "guest's Bader charge, e": -0.88, "guest's Bader volume, Å³": 10.1, "quanta of the guest's vibrations, meV": [31, 33, 35], "relaxation volume, Å³": 3.3, "strain energy of the fixed cell, eV": 0.01, "atoms around the guest (x y z from it, Å)": "Ti -0.03 0.00 -2.29; Ti 2.31 0.00 0.00; Ti -0.02 0.00 2.32; Ti -0.02 -2.32 0.04; Ti -0.02 2.32 0.04; Ti -2.34 0.00 0.00; N -0.01 -2.11 -2.11; N -0.01 2.11 -2.11; C 2.11 2.12 0.02; C 2.11 -2.12 0.02; N 2.12 0.00 -2.12; N 2.11 0.00 2.15; C -2.15 0.00 -2.12; C -2.14 -2.12 0.02; C -2.14 2.12 0.02; C -0.02 2.13 2.16; C -0.02 -2.13 2.16; N -2.14 0.00 2.16"}}, "at the N vacancy": {"lone vacancy's formation energy, eV": {"r²SCAN": 2.98, "r²SCAN+rVV10": 3.19, "PBEsol": 2.81, "RPBE": 2.01}, "solution energy, with the making of the vacancy, eV": {"from F₂ gas": {"static": {"r²SCAN": -1.08, "r²SCAN+rVV10": -0.97, "PBEsol": -0.79, "RPBE": -1.26}, "with zero-point energies": {"r²SCAN": -1.06, "r²SCAN+rVV10": -0.95, "PBEsol": -0.78, "RPBE": -1.24}}, "from HF, leaving H₂": {"static": {"r²SCAN": 1.75, "r²SCAN+rVV10": 1.85, "PBEsol": 2.01, "RPBE": 1.44}, "with zero-point energies": {"r²SCAN": 1.68, "r²SCAN+rVV10": 1.79, "PBEsol": 1.94, "RPBE": 1.38}}}, "binding energy, eV": {"static": {"r²SCAN": 5.13, "r²SCAN+rVV10": 5.23, "PBEsol": 4.48, "RPBE": 4.38}, "with zero-point energies": {"r²SCAN": 5.14, "r²SCAN+rVV10": 5.24, "PBEsol": 4.48, "RPBE": 4.39}}, "agreement": "r²SCAN, r²SCAN+rVV10, PBEsol and RPBE put the static binding energy from 4.38 to 5.23 eV, a spread of 17% of r²SCAN's value.", "log₁₀ of the vacancies per host atom that would trap half of the guests": {"100 °C": {"r²SCAN": -69.2, "r²SCAN+rVV10": -70.5, "PBEsol": -60.4, "RPBE": -59.1}, "400 °C": {"r²SCAN": -38.3, "r²SCAN+rVV10": -39.1, "PBEsol": -33.4, "RPBE": -32.7}, "800 °C": {"r²SCAN": -24.0, "r²SCAN+rVV10": -24.5, "PBEsol": -20.9, "RPBE": -20.5}}, "in r²SCAN": {"form": "The guest is on a site of N, 0.0 Å from its centre.", "guest's nearest atoms' distances, Å": {"Ti": [2.3, 2.3, 2.32, 2.32, 2.32, 2.32]}, "guest's Bader charge, e": -0.88, "guest's Bader volume, Å³": 10.1, "quanta of the guest's vibrations, meV": [33, 33, 35], "relaxation volume, Å³": 4.4, "strain energy of the fixed cell, eV": 0.01, "atoms around the guest (x y z from it, Å)": "Ti 0.00 0.00 2.30; Ti 0.00 0.00 -2.30; Ti 2.32 0.00 0.02; Ti -2.32 0.00 0.02; Ti 0.00 -2.32 -0.02; Ti 0.00 2.32 -0.02; C 2.12 2.12 0.00; C -2.12 -2.12 0.00; C 2.12 -2.12 0.00; C -2.12 2.12 0.00; N 0.00 2.12 2.14; N 0.00 -2.12 2.14; N 2.12 0.00 -2.14; N -2.12 0.00 -2.14; C -2.13 0.00 2.14; C 2.13 0.00 2.14; C 0.00 -2.13 -2.14; C 0.00 2.13 -2.14"}}, "at the Ti vacancy": {"lone vacancy's formation energy, eV": {"r²SCAN": 5.58, "r²SCAN+rVV10": 5.76, "PBEsol": 6.02, "RPBE": 5.2}, "solution energy, with the making of the vacancy, eV": {"from F₂ gas": {"static": {"r²SCAN": 2.72, "r²SCAN+rVV10": 2.82, "PBEsol": 2.72, "RPBE": 2.44}, "with zero-point energies": {"r²SCAN": 2.74, "r²SCAN+rVV10": 2.84, "PBEsol": 2.74, "RPBE": 2.46}}, "from HF, leaving H₂": {"static": {"r²SCAN": 5.54, "r²SCAN+rVV10": 5.64, "PBEsol": 5.52, "RPBE": 5.14}, "with zero-point energies": {"r²SCAN": 5.48, "r²SCAN+rVV10": 5.58, "PBEsol": 5.46, "RPBE": 5.08}}}, "binding energy, eV": {"static": {"r²SCAN": 3.94, "r²SCAN+rVV10": 4.02, "PBEsol": 4.17, "RPBE": 3.87}, "with zero-point energies": {"r²SCAN": 3.95, "r²SCAN+rVV10": 4.02, "PBEsol": 4.18, "RPBE": 3.88}}, "agreement": "r²SCAN, r²SCAN+rVV10, PBEsol and RPBE put the static binding energy from 3.87 to 4.17 eV, a spread of 8% of r²SCAN's value.", "log₁₀ of the vacancies per host atom that would trap half of the guests": {"100 °C": {"r²SCAN": -53.5, "r²SCAN+rVV10": -54.5, "PBEsol": -56.5, "RPBE": -52.4}, "400 °C": {"r²SCAN": -29.7, "r²SCAN+rVV10": -30.3, "PBEsol": -31.4, "RPBE": -29.1}, "800 °C": {"r²SCAN": -18.7, "r²SCAN+rVV10": -19.1, "PBEsol": -19.8, "RPBE": -18.4}}, "in r²SCAN": {"form": "The guest is on a site of C, 0.04 Å from its centre. Site with no atom of its own within 0.7 Å: Ti (2.2 Å from the guest). An atom of C (3.0 Å from the guest) lies off the sites, or shares one.", "guest's nearest atoms' distances, Å": {"Ti": [2.24, 2.28, 2.29, 2.29, 2.31], "C": [2.9]}, "guest's Bader charge, e": -0.85, "guest's Bader volume, Å³": 10.8, "quanta of the guest's vibrations, meV": [32, 34, 36], "relaxation volume, Å³": 2.8, "strain energy of the fixed cell, eV": 0.01, "atoms around the guest (x y z from it, Å)": "Ti 0.00 2.24 0.02; Ti 0.00 -0.02 2.28; Ti 2.29 -0.12 -0.04; Ti -2.29 -0.12 -0.04; Ti 0.00 -0.12 -2.31; C 0.00 -2.20 1.90; N 2.11 2.08 -0.01; N -2.11 2.08 -0.01; N 0.00 2.07 -2.13; C 0.00 2.09 2.12; N -2.12 -0.05 2.11; N 2.12 -0.05 2.11; C 2.13 -0.05 -2.14; C -2.13 -0.05 -2.14; C 0.00 -2.95 0.78; N 0.00 -2.16 -2.24; N -2.29 -2.15 -0.03; N 2.29 -2.15 -0.03"}}}, "notes_on_the_results": {"doubts": ["In the lowest interstitial at least one of the host's atoms has left its own site, which may take a high barrier. The values assume that such an atom stays near, though it may go off altogether and leave the guest with a vacancy. By the quicker settings, the guest in the undisturbed crystal lies about 1.6 eV higher, and would have a higher solution energy, a stronger binding to vacancies and perhaps a lower barrier, by up to that much."]}, "run_times": ["a perfect crystal, relaxed in r²SCAN in VASP, 4 runs (2 to 8 atoms): 68 to 3,578 s each on 32 vCPUs (AMD EPYC, Intel Xeon).", "a perfect crystal, relaxed in PBEsol in VASP, 3 runs (2 to 8 atoms): 49 to 1,814 s each on 32 vCPUs (AMD EPYC, Intel Xeon).", "a perfect crystal, relaxed in RPBE in VASP, 3 runs (2 to 8 atoms): 35 to 1,243 s each on 32 vCPUs (AMD EPYC, Intel Xeon).", "a perfect crystal, relaxed in r²SCAN+rVV10 in VASP, 3 runs (2 to 8 atoms): 68 to 1,840 s each on 32 vCPUs (AMD EPYC).", "a reference gas, relaxed in r²SCAN in VASP, with its vibrations, 4 runs (2 atoms): 197 to 355 s each on 16 vCPUs (AMD EPYC, Intel Xeon).", "a reference gas, relaxed in PBEsol in VASP, with its vibrations, 4 runs (2 atoms): 131 to 195 s each on 16 vCPUs (AMD EPYC, Intel Xeon).", "a reference gas, relaxed in RPBE in VASP, with its vibrations, 4 runs (2 atoms): 90 to 185 s each on 16 vCPUs (AMD EPYC).", "a reference gas, relaxed in r²SCAN+rVV10 in VASP, with its vibrations, 4 runs (2 atoms): 550 to 1,448 s each on 16 vCPUs (AMD EPYC).", "single points in r²SCAN and r²SCAN+rVV10 in VASP, with Bader charges by critic2, and r²SCAN's levels on the fine mesh, 9 runs (127 to 129 atoms): 4,101 to 14,264 s each on 32 vCPUs (AMD EPYC, Intel Xeon).", "a PBEsol single point in VASP, on the coarse mesh, 9 runs (127 to 129 atoms): 633 to 1,219 s each on 16 vCPUs (AMD EPYC, Intel Xeon).", "a RPBE single point in VASP, on the coarse mesh, 9 runs (127 to 129 atoms): 760 to 1,482 s each on 16 vCPUs (AMD EPYC, Intel Xeon).", "a search for forms and paths with the learned potential PET-OMat-S 1.0, which only proposes structures (129 atoms): 2,130 s on 8 vCPUs (AMD EPYC).", "a search for forms and paths with the learned potential PET-MAD-S 1.6, which only proposes structures (129 atoms): 5,284 s on 8 vCPUs (AMD EPYC).", "the choice of the next runs, with any further paths from the learned potential PET-OMat-S 1.0, 8 runs: 2 to 5 s each on 4 vCPUs (AMD EPYC, Intel Xeon).", "a r²SCAN single point in VASP, to screen a proposed structure, 91 runs (127 to 129 atoms): 571 to 1,795 s each on 16 vCPUs (AMD EPYC, Intel Xeon).", "a r²SCAN relaxation in VASP, with the guest's force constants, 12 runs (128 to 129 atoms): 1,776 to 5,491 s each on 32 vCPUs (AMD EPYC, Intel Xeon).", "a r²SCAN search for a saddle in VASP, with the guest's force constants and a descent to its ends (129 atoms): 6,828 s on 32 vCPUs (AMD EPYC).", "PBEsol single points in VASP, with and without spin, 5 runs (128 to 129 atoms): 1,357 to 1,981 s each on 16 vCPUs (AMD EPYC, Intel Xeon).", "a search for single sites' forms with the learned potential PET-MAD-S 1.6, which only proposes structures, 3 runs (127 atoms): 304 to 347 s each on 4 vCPUs (Intel Xeon).", "a search for single sites' forms with the learned potential PET-OMat-S 1.0, which only proposes structures, 6 runs (127 atoms): 44 to 289 s each on 4 vCPUs (Intel Xeon).", "a r²SCAN relaxation in VASP, 7 runs (127 atoms): 864 to 1,658 s each on 32 vCPUs (AMD EPYC, Intel Xeon).", "a search for the guest's forms at a vacancy with the learned potential PET-OMat-S 1.0, which only proposes structures, 6 runs (128 atoms): 164 to 421 s each on 8 vCPUs (AMD EPYC, Intel Xeon).", "a search for the guest's forms at a vacancy with the learned potential PET-MAD-S 1.6, which only proposes structures, 3 runs (128 atoms): 211 to 283 s each on 8 vCPUs (AMD EPYC)."]}